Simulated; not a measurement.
{"material": "Fm-3m CsH(100) on P6₃mc BeO(10-10)", "family": "junctions of semiconductors and insulators", "design": {"substrate": "BeO", "film": "CsH", "fit": 1}, "method": "One abrupt interface between two stoichiometric slabs in vacuum, at 0 K, with the film strained to the substrate. Indices are on the axes of each space group's standard setting. Each crystal was relaxed beforehand in r²SCAN+rVV10 in VASP. The learned potential PET-MAD ranked its faces and endings, and with D3 chose the arrangement, and but for magnetic metals and some other magnets set the film's thinning and inner displacements and each slab's far face, which DFT holds as they are. r²SCAN+rVV10 in our DFT code (PAW, 480 eV, dipole correction) relaxed up to 6 Å on each side of the interface, and the same atoms of each slab alone, for up to three pairs of endings. The values are those of the pair with the highest work of separation less the cost of its two cuts, which is the potential's less what the bare slabs gain in DFT. Band edges are those of the unstrained bulk crystals in HSE06, plus any spin–orbit shift from r²SCAN in VASP, lined up by the atoms' potentials in each slab's middle, and followed to the interface along any field there.", "check_against_measurements": {"summary": "The valence offsets were compared with published measurements on 103 pairs, whatever face was measured, and the conduction offsets on 40, many of them derived from measured gaps. They were 0.91 and 0.93 eV off (root mean square). Half of the valence offsets were within 0.38 eV, but 19 missed by over 1 eV, and the worst by 3.9 eV. Sorted afterwards, those with a face that is said to be made neutral by a partly filled plane, or with a warning of a field, did no better than predicting no change, and those with a gap of over 6 eV were about 1.2 eV off. The work and the dipole are unchecked. About a fifth of the library was added after this comparison: most of its magnets, ordered alloys and semimetals, every crystal of over 24 atoms, and those with Pr, Nd or a noble gas.", "properties": {"valence offset": {"bar": "missed, with a mean error in a change of 0.92 eV, against a bar of 0.35 and 1.76 for predicting no change", "least_change_taken_as_resolved": "0.95 eV"}, "conduction offset": {"bar": "missed, with a mean error in a change of 0.70 eV, against a bar of 0.35 and 1.42 for predicting no change", "least_change_taken_as_resolved": "0.95 eV"}}}, "known_limit": "Our DFT code often warns that a k-mesh, which is shifted off Γ, lacks the crystal's symmetry. For 107 bulk crystals with that warning, the HSE06 gaps were within 0.1 eV of VASP's. Its effect on the slabs is untested.", "warnings": ["Nothing tests how far the two crystals would react in time, or whether this interface could be grown. Other faces, endings or oxygen contents can give very different values."], "substrate": {"formula": "BeO", "space_group": "P6_3mc", "lattice_lengths_A": [2.689, 2.689, 4.366], "face": "(10-10)", "cells_in_the_ending": 1, "outer_planes_before_relaxing": "BeO, BeO at 0.8 Å, BeO at 2.3 Å", "on_the_relaxed_bare_face": "each element's outermost atom lies at a depth of 0.0 Å for O and 0.2 Å for Be", "hse06_gap_eV": 9.59, "r2scan_rvv10_gap_without_spin_orbit_coupling_eV": 8.51, "spin_orbit_coupling_included": false, "bare_ionisation_energy_eV": 8.47, "bare_electron_affinity_eV": -1.12}, "film": {"formula": "CsH", "space_group": "Fm-3m", "lattice_lengths_A": [6.315, 6.315, 6.315], "face": "(100)", "cells_in_the_ending": 1, "outer_planes_before_relaxing": "CsH, CsH at 3.2 Å", "on_the_relaxed_bare_face": "each element's outermost atom lies at a depth of 0.0 Å for Cs and 0.1 Å for H", "note": "The lattice lengths are the unstrained crystal's, and the bare levels the strained film's.", "hse06_gap_eV": 3.22, "r2scan_rvv10_gap_without_spin_orbit_coupling_eV": 2.56, "spin_orbit_coupling_included": true, "bare_ionisation_energy_eV": 3.6, "bare_electron_affinity_eV": 0.38}, "fit": "3 cells of CsH(100) on 5 of BeO(10-10), with [011] along [0001], in 58.7 Å² and 176 atoms; the film is strained by +0.4% and −2.2% in the plane and +0.2% along its normal", "values": {"valence_offset_eV": 2.07, "conduction_offset_eV": -4.3, "work_of_separation_J_per_m2": 0.73, "shortest_distance_across_A": 1.57, "interface_dipole_eV": -2.8, "alignment": "straddling (type I), with the lower conduction edge in CsH and the higher valence edge in CsH"}, "standard_errors": {}, "definitions": {"valence_offset_eV": "The film's valence edge less the substrate's.", "conduction_offset_eV": "The film's conduction edge less the substrate's.", "work_of_separation_J_per_m2": "The energy to part the interface into two relaxed slabs, with the film still strained.", "shortest_distance_across_A": "The shortest distance between an atom of the substrate and one of the film.", "interface_dipole_eV": "How far joining raises the film's levels against the substrate's, from where a common vacuum level puts them."}, "search": ["the learned potential PET-MAD, with D3's dispersion, relaxed 32 placings, and has a work of separation of 0.81 J/m² for this one", "BeO ends, before relaxing and in one cell of its face, in BeO, BeO at 0.8 Å, BeO at 2.3 Å", "CsH ends, before relaxing and in one cell of its face, in CsH, CsH at 3.2 Å"], "other_endings": [], "bonding": "shortest distance across 1.57 Å (H–Be, the film's atom first); contacts within 1.17 times their covalent radii and 0.7 Å of both atoms' shortest: Cs–O 8.5 per nm² at 2.70–3.17 Å, Cs–Be 5.1 per nm² at 3.30–3.33 Å", "structure": {"cell_A": [[0.0, 4.366, 0.0], [-13.443, 0.0, 0.0], [0.0, 0.0, 48.0]], "symbols": "Be O Be O Be O Be O Be O Be O Be O Be O Be O Be O Be O Be O Be O Be O Be O Be O Be O Be O Be O Be O Be O Be O Be O Be O Be O Be O Be O Be O Be O Be O Be O Be O Be O Be O Be O Be O Be O Be O Be O Be O Be O Be O Be O Be O Be O Be O Be O Be O Be O Be O Be O Be O Be O Be O Be O Be O Be O Be O Be O Be O Be O Be O Be O Be O Be O Be O Be O Be O Be O Be O Cs H Cs H Cs H Cs H Cs H Cs H Cs H Cs H Cs H Cs H Cs H Cs H Cs H Cs H Cs H Cs H Cs H Cs H", "substrate_atoms": 140, "positions_from_the_learned_potential_A": [[-8.07, 4.23, 7.64], [-8.07, 2.74, 7.42], [-9.41, 2.2, 8.05], [-9.41, 0.54, 8.12], [-9.41, 4.35, 9.74], [-9.41, 2.72, 9.71], [-8.07, 2.19, 10.46], [-8.07, 0.54, 10.47], [-8.07, 4.37, 12.02], [-8.07, 2.72, 12.02], [-9.41, 2.18, 12.8], [-9.41, 0.53, 12.8], [-9.41, 4.37, 14.35], [-9.41, 2.72, 14.35], [-8.07, 2.18, 15.13], [-8.07, 0.53, 15.13], [-8.07, 4.37, 16.68], [-8.07, 2.72, 16.68], [-9.41, 2.18, 17.46], [-9.41, 0.53, 17.46], [-9.41, 0.01, 19.01], [-9.41, 2.72, 19.02], [-10.78, 2.18, 19.75], [-10.76, 0.54, 19.77], [-8.03, 0.01, 21.38], [-8.07, 2.72, 21.36], [-9.41, 2.03, 21.69], [-9.41, 0.57, 22.05], [-5.38, 4.23, 7.64], [-5.38, 2.74, 7.42], [-6.72, 2.2, 8.05], [-6.72, 0.54, 8.12], [-6.72, 4.35, 9.74], [-6.72, 2.72, 9.71], [-5.38, 2.19, 10.46], [-5.38, 0.54, 10.47], [-5.38, 4.37, 12.02], [-5.38, 2.72, 12.02], [-6.72, 2.18, 12.8], [-6.72, 0.53, 12.8], [-6.72, 4.37, 14.35], [-6.72, 2.72, 14.35], [-5.38, 2.18, 15.13], [-5.38, 0.53, 15.13], [-5.38, 4.37, 16.68], [-5.38, 2.72, 16.68], [-6.72, 2.18, 17.46], [-6.72, 0.53, 17.46], [-6.72, 0.01, 19.01], [-6.72, 2.72, 19.01], [-8.04, 2.17, 19.75], [-8.06, 0.54, 19.77], [-5.41, 0.01, 21.37], [-5.38, 2.72, 21.38], [-6.74, 2.1, 22.19], [-6.72, 0.53, 22.08], [-2.69, 4.23, 7.64], [-2.69, 2.74, 7.42], [-4.03, 2.2, 8.05], [-4.04, 0.54, 8.12], [-4.03, 4.35, 9.74], [-4.03, 2.72, 9.71], [-2.69, 2.19, 10.46], [-2.69, 0.54, 10.47], [-2.69, 4.37, 12.02], [-2.69, 2.72, 12.02], [-4.03, 2.18, 12.8], [-4.03, 0.53, 12.8], [-4.03, 4.37, 14.35], [-4.03, 2.72, 14.35], [-2.69, 2.18, 15.13], [-2.69, 0.53, 15.13], [-2.69, 4.37, 16.68], [-2.69, 2.72, 16.68], [-4.03, 2.18, 17.46], [-4.03, 0.53, 17.46], [-4.04, 0.01, 19.01], [-4.04, 2.72, 19.02], [-5.4, 2.17, 19.77], [-5.38, 0.54, 19.77], [-2.69, 0.01, 21.38], [-2.69, 2.72, 21.33], [-4.03, 2.04, 21.76], [-4.03, 0.56, 22.04], [-0.0, 4.23, 7.64], [-0.0, 2.74, 7.42], [-1.35, 2.2, 8.05], [-1.35, 0.54, 8.12], [-1.34, 4.35, 9.74], [-1.35, 2.72, 9.71], [-0.0, 2.19, 10.46], [-0.0, 0.54, 10.47], [-0.0, 4.37, 12.02], [-0.0, 2.72, 12.02], [-1.34, 2.18, 12.8], [-1.34, 0.53, 12.8], [-1.34, 4.37, 14.35], [-1.34, 2.72, 14.35], [-0.0, 2.18, 15.13], [-0.0, 0.53, 15.13], [-0.0, 4.37, 16.68], [-0.0, 2.72, 16.68], [-1.34, 2.18, 17.46], [-1.34, 0.53, 17.46], [-1.34, 0.01, 19.01], [-1.34, 2.72, 19.02], [-2.69, 2.17, 19.7], [-2.69, 0.54, 19.76], [-13.42, 0.01, 21.37], [-13.44, 2.72, 21.38], [-1.34, 2.04, 21.76], [-1.35, 0.56, 22.04], [-10.76, 4.23, 7.64], [-10.76, 2.74, 7.42], [-12.1, 2.2, 8.05], [-12.1, 0.54, 8.12], [-12.1, 4.35, 9.74], [-12.1, 2.72, 9.71], [-10.76, 2.19, 10.46], [-10.75, 0.54, 10.47], [-10.75, 4.37, 12.02], [-10.75, 2.72, 12.02], [-12.1, 2.18, 12.8], [-12.1, 0.53, 12.8], [-12.1, 4.37, 14.35], [-12.1, 2.72, 14.35], [-10.75, 2.18, 15.13], [-10.75, 0.53, 15.13], [-10.75, 4.37, 16.68], [-10.75, 2.72, 16.68], [-12.1, 2.18, 17.46], [-12.1, 0.53, 17.46], [-12.1, 0.01, 19.01], [-12.1, 2.72, 19.01], [-13.41, 2.17, 19.77], [-13.44, 0.54, 19.77], [-10.79, 0.01, 21.38], [-10.75, 2.72, 21.36], [-12.07, 2.1, 22.18], [-12.1, 0.53, 22.08], [-7.13, 2.19, 40.58], [-4.89, 0.01, 40.51], [-9.36, 0.02, 37.42], [-7.14, 2.19, 37.43], [-7.13, 2.19, 34.25], [-9.37, 0.01, 34.25], [-9.37, 0.01, 31.09], [-7.13, 2.19, 31.09], [-7.1, 2.16, 27.91], [-9.39, 4.36, 27.79], [-9.38, 3.76, 24.48], [-6.81, 2.47, 23.68], [-2.65, 2.19, 40.58], [-0.41, 0.01, 40.51], [-4.88, 0.02, 37.42], [-2.66, 2.19, 37.43], [-2.65, 2.19, 34.25], [-4.89, 0.01, 34.25], [-4.89, 0.01, 31.09], [-2.65, 2.19, 31.09], [-2.65, 2.2, 27.91], [-5.03, 4.36, 28.03], [-4.92, 0.16, 24.68], [-2.69, 2.41, 25.07], [-11.61, 2.19, 40.58], [-9.38, 0.01, 40.51], [-0.4, 0.02, 37.42], [-11.62, 2.19, 37.43], [-11.61, 2.19, 34.25], [-0.41, 0.01, 34.25], [-0.41, 0.01, 31.09], [-11.61, 2.19, 31.09], [-11.66, 2.16, 27.89], [-0.31, 4.36, 28.03], [-0.43, 0.17, 24.67], [-11.99, 2.47, 23.68]], "relaxed_positions_A": [[-8.07, 4.23, 7.64], [-8.07, 2.74, 7.42], [-9.41, 2.2, 8.05], [-9.41, 0.54, 8.12], [-9.41, 4.35, 9.74], [-9.41, 2.72, 9.71], [-8.07, 2.19, 10.46], [-8.07, 0.54, 10.47], [-8.07, 4.37, 12.02], [-8.07, 2.72, 12.02], [-9.41, 2.18, 12.8], [-9.41, 0.53, 12.8], [-9.41, 4.37, 14.35], [-9.41, 2.72, 14.35], [-8.07, 2.18, 15.13], [-8.07, 0.53, 15.13], [-8.07, 4.37, 16.68], [-8.07, 2.72, 16.68], [-9.41, 2.18, 17.46], [-9.41, 0.53, 17.46], [-9.41, 0.0, 19.02], [-9.41, 2.71, 19.02], [-10.78, 2.17, 19.76], [-10.76, 0.54, 19.77], [-8.03, 0.01, 21.39], [-8.07, 2.72, 21.37], [-9.41, 2.04, 21.73], [-9.41, 0.57, 22.05], [-5.38, 4.23, 7.64], [-5.38, 2.74, 7.42], [-6.72, 2.2, 8.05], [-6.72, 0.54, 8.12], [-6.72, 4.35, 9.74], [-6.72, 2.72, 9.71], [-5.38, 2.19, 10.46], [-5.38, 0.54, 10.47], [-5.38, 4.37, 12.02], [-5.38, 2.72, 12.02], [-6.72, 2.18, 12.8], [-6.72, 0.53, 12.8], [-6.72, 4.37, 14.35], [-6.72, 2.72, 14.35], [-5.38, 2.18, 15.13], [-5.38, 0.53, 15.13], [-5.38, 4.37, 16.68], [-5.38, 2.72, 16.68], [-6.72, 2.18, 17.46], [-6.72, 0.53, 17.46], [-6.72, 0.01, 19.01], [-6.72, 2.72, 19.01], [-8.04, 2.17, 19.76], [-8.06, 0.54, 19.77], [-5.4, 0.01, 21.39], [-5.38, 2.71, 21.4], [-6.75, 2.09, 22.2], [-6.72, 0.53, 22.08], [-2.69, 4.23, 7.64], [-2.69, 2.74, 7.42], [-4.03, 2.2, 8.05], [-4.04, 0.54, 8.12], [-4.03, 4.35, 9.74], [-4.03, 2.72, 9.71], [-2.69, 2.19, 10.46], [-2.69, 0.54, 10.47], [-2.69, 4.37, 12.02], [-2.69, 2.72, 12.02], [-4.03, 2.18, 12.8], [-4.03, 0.53, 12.8], [-4.03, 4.37, 14.35], [-4.03, 2.72, 14.35], [-2.69, 2.18, 15.13], [-2.69, 0.53, 15.13], [-2.69, 4.37, 16.68], [-2.69, 2.72, 16.68], [-4.03, 2.18, 17.46], [-4.03, 0.53, 17.46], [-4.04, 0.01, 19.01], [-4.04, 2.72, 19.02], [-5.4, 2.17, 19.79], [-5.38, 0.53, 19.78], [-2.69, 0.01, 21.39], [-2.69, 2.72, 21.35], [-4.03, 2.05, 21.81], [-4.03, 0.56, 22.06], [-0.0, 4.23, 7.64], [-0.0, 2.74, 7.42], [-1.35, 2.2, 8.05], [-1.35, 0.54, 8.12], [-1.34, 4.35, 9.74], [-1.35, 2.72, 9.71], [-0.0, 2.19, 10.46], [0.0, 0.54, 10.47], [0.0, 4.37, 12.02], [0.0, 2.72, 12.02], [-1.34, 2.18, 12.8], [-1.34, 0.53, 12.8], [-1.34, 4.37, 14.35], [-1.34, 2.72, 14.35], [0.0, 2.18, 15.13], [0.0, 0.53, 15.13], [0.0, 4.37, 16.68], [0.0, 2.72, 16.68], [-1.34, 2.18, 17.46], [-1.34, 0.53, 17.46], [-1.34, 0.01, 19.01], [-1.34, 2.72, 19.02], [-2.69, 2.17, 19.72], [-2.69, 0.54, 19.77], [-13.42, 0.01, 21.39], [-13.44, 2.71, 21.4], [-1.34, 2.05, 21.81], [-1.35, 0.56, 22.06], [-10.76, 4.23, 7.64], [-10.76, 2.74, 7.42], [-12.1, 2.2, 8.05], [-12.1, 0.54, 8.12], [-12.1, 4.35, 9.74], [-12.1, 2.72, 9.71], [-10.76, 2.19, 10.46], [-10.75, 0.54, 10.47], [-10.75, 4.37, 12.02], [-10.75, 2.72, 12.02], [-12.1, 2.18, 12.8], [-12.1, 0.53, 12.8], [-12.1, 4.37, 14.35], [-12.1, 2.72, 14.35], [-10.75, 2.18, 15.13], [-10.75, 0.53, 15.13], [-10.75, 4.37, 16.68], [-10.75, 2.72, 16.68], [-12.1, 2.18, 17.46], [-12.1, 0.53, 17.46], [-12.1, 0.01, 19.01], [-12.1, 2.72, 19.01], [-13.42, 2.17, 19.79], [-13.44, 0.53, 19.78], [-10.79, 0.01, 21.39], [-10.75, 2.72, 21.37], [-12.07, 2.09, 22.2], [-12.1, 0.53, 22.08], [-7.14, 2.21, 40.51], [-4.91, 0.02, 40.44], [-9.37, 0.04, 37.35], [-7.15, 2.21, 37.37], [-7.14, 2.21, 34.18], [-9.38, 0.03, 34.18], [-9.38, 0.03, 31.02], [-7.14, 2.21, 31.02], [-7.1, 2.21, 27.86], [-9.38, 4.42, 27.73], [-9.39, 3.81, 24.51], [-6.86, 2.43, 23.74], [-2.66, 2.21, 40.51], [-0.42, 0.02, 40.44], [-4.89, 0.04, 37.35], [-2.67, 2.21, 37.37], [-2.66, 2.21, 34.18], [-4.9, 0.03, 34.18], [-4.9, 0.03, 31.02], [-2.66, 2.21, 31.02], [-2.66, 2.2, 27.84], [-5.0, 4.39, 28.0], [-4.95, 0.14, 24.69], [-2.68, 2.37, 24.93], [-11.62, 2.21, 40.51], [-9.39, 0.02, 40.44], [-0.41, 0.04, 37.35], [-11.63, 2.21, 37.37], [-11.62, 2.21, 34.18], [-0.42, 0.03, 34.18], [-0.42, 0.03, 31.02], [-11.62, 2.21, 31.02], [-11.67, 2.21, 27.86], [-0.32, 4.39, 28.0], [-0.41, 0.14, 24.68], [-11.95, 2.43, 23.73]], "largest_force_eV_per_A": 0.079}, "run_times": ["structure search with the learned potential PET-MAD and D3 (176 atoms): 535 s on 16 vCPUs (AMD EPYC).", "r²SCAN+rVV10 potentials and edges of a bulk crystal in our DFT code, 2 runs (2 to 4 atoms): 3 s each on 16 vCPUs (AMD EPYC).", "HSE06 band edges of a bulk crystal in our DFT code, 2 runs (2 to 4 atoms): 4 s each on 16 vCPUs (AMD EPYC).", "r²SCAN+rVV10 relaxation of a slab in our DFT code, 3 runs (36 to 176 atoms): 16 to 226 s each on 16 vCPUs (AMD EPYC).", "r²SCAN+rVV10 single point of a slab in our DFT code, 3 runs (36 to 176 atoms): 14 to 105 s each on 16 vCPUs (AMD EPYC)."]}